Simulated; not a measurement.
{"series": "Single impacts of Xe on bare Pt(111), at 45° from the normal, aimed at point 1 of an evenly scattered sequence", "what_changes": "the impact's energy", "about": "These values are gathered from the members' own records, and the series may have further members that aren't given here. A pair of members is compared in the methods that have both. The methods disagree on it if two put it in opposite orders, each by more than any stated margin, and it's otherwise too close to tell if one is within that margin. Signs are counted likewise. A percentage is null where the mean size is within the margin. Agreement between methods doesn't show that they're right.", "quantities": [{"quantity": "the share of its energy that the projectile takes away, in %", "methods_and_checks": ["Each value is from one trajectory of a neutral atom into a slab at rest, by Born–Oppenheimer dynamics in VASP in the functional that is named. In r²SCAN this method passed our check against measured scattering and trapping of noble gases on Pt and W, which doesn't test damage or sputtering. The periodic cells are small, which can change what leaves and the damage. Such cells were tested against much larger ones with Ar, on a learned potential. Where either cell lost an atom off its top, both lost as many in about 70%. The counts of broken bonds differed by 28% of their mean. Bonds are judged by distance."], "members": [{"member": "4 eV", "note": "In r²SCAN: The Xe is reflected, and keeps 2.20 eV (55.0% of its energy). Nothing else leaves within 430 fs. No bond is left broken or new.", "r²SCAN": 55.0, "PBEsol": 47.4, "RPBE": 66.8}, {"member": "6.8 eV", "note": "In r²SCAN: The Xe is reflected, and keeps 3.38 eV (49.7% of its energy). Nothing else leaves within 376 fs. No bond is left broken or new.", "r²SCAN": 49.7}, {"member": "14.3 eV", "note": "In r²SCAN: The Xe is reflected, and keeps 6.41 eV (44.8% of its energy). Nothing else leaves within 309 fs. No bond is left broken or new.", "r²SCAN": 44.8}]}, {"quantity": "the projectile's greatest depth beneath the host's highest atom, in Å", "methods_and_checks": ["Each value is from one trajectory of a neutral atom into a slab at rest, by Born–Oppenheimer dynamics in VASP in the functional that is named. In r²SCAN this method passed our check against measured scattering and trapping of noble gases on Pt and W, which doesn't test damage or sputtering."], "members": [{"member": "4 eV", "r²SCAN": -2.05, "PBEsol": -2.01, "RPBE": -2.15}, {"member": "6.8 eV", "r²SCAN": -1.93}, {"member": "14.3 eV", "r²SCAN": -1.77}]}, {"quantity": "the greatest kinetic energy of any of the slab's atoms, in eV", "methods_and_checks": ["Each value is from one trajectory of a neutral atom into a slab at rest, by Born–Oppenheimer dynamics in VASP in the functional that is named. In r²SCAN this method passed our check against measured scattering and trapping of noble gases on Pt and W, which doesn't test damage or sputtering."], "members": [{"member": "4 eV", "r²SCAN": 0.95, "PBEsol": 1.19, "RPBE": 0.62}, {"member": "6.8 eV", "r²SCAN": 2.22}, {"member": "14.3 eV", "r²SCAN": 6.02}]}, {"quantity": "the potential energy at the step with the greatest force on the projectile, in eV", "methods_and_checks": ["Single points in VASP on structures from one r²SCAN trajectory for each member, counted from the slab at rest and the projectile far away. All the methods share those structures, and what an impact leaves is partly chance, so their agreement doesn't make a jump between members a trend. No such energy has been checked against a measurement."], "members": [{"member": "4 eV", "r²SCAN": 1.94, "r²SCAN+rVV10": 1.62, "PBEsol": 1.49, "RPBE": 2.7}, {"member": "6.8 eV", "r²SCAN": 3.35, "r²SCAN+rVV10": 3.03, "PBEsol": 2.83, "RPBE": 4.17}, {"member": "14.3 eV", "r²SCAN": 6.78, "r²SCAN+rVV10": 6.45, "PBEsol": 6.18, "RPBE": 7.71}], "agreement": {"margin": 0.2, "all methods": {"on_each_member's_sign": {"agree": 3, "disagree": 0}, "on_each_pair's_order": {"agree": 3, "disagree": 0}}, "r²SCAN+rVV10 against r²SCAN": {"on_each_member's_sign": {"agree": 3, "disagree": 0}, "on_each_pair's_order": {"agree": 3, "disagree": 0}, "mean_difference": -0.323, "mean_absolute_difference_as_percent_of_the_mean_size": 8.0, "mean_absolute_difference_in_changes_between_members_as_percent_of_their_mean_size": 0.2}, "PBEsol against r²SCAN": {"on_each_member's_sign": {"agree": 3, "disagree": 0}, "on_each_pair's_order": {"agree": 3, "disagree": 0}, "mean_difference": -0.523, "mean_absolute_difference_as_percent_of_the_mean_size": 13.0, "mean_absolute_difference_in_changes_between_members_as_percent_of_their_mean_size": 3.1}, "RPBE against r²SCAN": {"on_each_member's_sign": {"agree": 3, "disagree": 0}, "on_each_pair's_order": {"agree": 3, "disagree": 0}, "mean_difference": 0.837, "mean_absolute_difference_as_percent_of_the_mean_size": 20.8, "mean_absolute_difference_in_changes_between_members_as_percent_of_their_mean_size": 3.5}}}]}